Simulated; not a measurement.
{"formula": "GaTiV3Se8", "space_group": "R3m", "property": "orbital make-up of the electronic states", "method": {"name": "r²SCAN, with Löwdin's projections of the states", "program": "our DFT code", "known_error": "In our tests on 61 crystals, our DFT code and VASP agreed within 0.05 eV on a centre and 1 point on a share nine times in ten, but another choice of orbitals often changes a share by 10 to 60% of itself, and typically moves a centre by 0.1 eV, or by 0.3 for an early metal's d and 0.7 for a metal's p."}, "notes": ["Our DFT code projects the states on free atoms' orbitals, made orthogonal by Löwdin's method, and our own script averages over energy, so counts and shares are approximate.", "A shell's centre is the mean energy of the middle 80% of its filled states, over all its element's atoms, and its marks are the means around their 10% and 90% points. Its count includes its share of the bonds, so a formally empty shell has one too.", "Energies are from the valence-band top, and states are counted down to −17 eV. A shell may have gaps between its marks, so its centre is a mean and needn't be a level. Weight in a distant band can pull a mark far out, and the centre too.", "The shares of the highest filled and the lowest empty state are means over any states that are degenerate with them. Those within 0.3 eV can differ, since a flatter band nearby can outweigh that state.", "The rest of the states lies in shells that aren't named, such as most elements' outer s, or in no orbital, as between the atoms. Most metals' empty p shells aren't projected on, so their neighbours' counts and shares take in part of that weight.", "These states are calculated without spin–orbit coupling, which would split Se 4p.", "The remaining notes are on the crystal's structure and ground state.", "r²SCAN can choose the wrong magnetic order, or give one to a crystal that really has none."], "caution": "The crystal's structure or ground state is in some doubt; see the notes after the results.", "values": {"filled_shells": {"Ga 4s": {"electrons_per_atom": 1.1, "centre_eV": -7.61, "lower_mark_eV": -13.7, "upper_mark_eV": -3.9}, "Ga 4p": {"electrons_per_atom": 1.7, "centre_eV": null, "lower_mark_eV": null, "upper_mark_eV": -1.7}, "Ti 3d": {"electrons_per_atom": 2.7, "centre_eV": -2.37, "lower_mark_eV": null, "upper_mark_eV": -0.3}, "V 3d": {"electrons_per_atom": 3.7, "centre_eV": -1.84, "lower_mark_eV": -4.6, "upper_mark_eV": -0.4}, "Se 4p": {"electrons_per_atom": 4.5, "centre_eV": -2.95, "lower_mark_eV": -4.9, "upper_mark_eV": -1.3}}, "shares_within_0.3_eV_of_the_valence_band_top_percent": {"V 3d": 54, "Se 4p": 23, "Ti 3d": 20, "the rest": 3}, "shares_within_0.3_eV_of_the_conduction_band_bottom_percent": {"V 3d": 38, "Se 4p": 20, "Ga 4s": 17, "Ti 3d": 15, "Ga 4p": 1, "the rest": 10}, "shares_of_the_highest_filled_state_percent": {"V 3d": 52, "Se 4p": 24, "Ti 3d": 22, "the rest": 2}, "shares_of_the_lowest_empty_state_percent": {"V 3d": 37, "Ga 4s": 22, "Se 4p": 20, "Ti 3d": 10, "the rest": 10}, "other_spins_edge_below_the_valence_band_top_eV": 0.3, "other_spins_edge_above_the_conduction_band_bottom_eV": 0.5, "top_and_bottom_have_opposite_spins": true}, "structure": {"cell": {"a": 7.308, "c": 18.057}, "sites": [["Ga", "3a", 0, 0, 0], ["Ti", "3a", 0, 0, 0.3906], ["V", "9b", 0.189, 0.811, 0.2038], ["Se", "3a", 0, 0, 0.1359], ["Se", "3a", 0, 0, 0.6275], ["Se", "9b", 0.1695, 0.8305, 0.4557], ["Se", "9b", 0.1789, 0.8211, 0.9524]], "relaxed_in": "r²SCAN", "starting_structure": "a guess, made by putting other elements into another crystal's structure, and relaxing or resizing it with learned potentials"}, "ground_state": {"method": "r²SCAN", "program": "our DFT code", "energy_above_hull_meV_per_atom": 0, "magnetic_order": "ferromagnetic", "kind_of_order_is_decided_in_this_method": false}, "notes_on_the_results": {"notes": ["Part of Ga 4p lies far down, among the s bands, which pull its lower mark down to −13.3 eV, and can pull its centre too, which comes out at −6.29 eV, so neither is given as a value.", "Part of Ti 3d lies far down, among the s bands, which pull its lower mark down to −6.6 eV, so that isn't given as a value.", "The remaining notes are on the crystal's structure and ground state.", "The magnetic order is undecided, since the lowest states are too close to rank with confidence.", "The gap depends on the order: in r²SCAN and on the same k-points, another state, with opposed spins and no net moment, has a gap of 0.67 eV.", "The Ti ions lie on a symmetry axis and, by a rough count from the net moment, may have their d level partly filled, and no run started from a Jahn–Teller distortion that alternates from ion to ion. So r²SCAN could have missed a gap that needs such a distortion, or an order of the orbitals or charges.", "Calculated moments can open a gap as narrow as this crystal's in one that is really a metal, as r²SCAN's do in TaSe₂, though a real gap may also be wider."]}, "run_times": {"this_property": ["Our DFT code, r²SCAN single point with density of states (13 atoms, 6×6×6 k-mesh, 10×10×10 k-mesh for the density of states, spin-polarised): 90 s on 16 vCPUs (AMD EPYC)."]}}